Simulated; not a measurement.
{"series": "Pairs of a vacancy of Ga with a defect on a site of Ga in zinc-blende GaAs, at the charge 0", "what_changes": "the partner", "about": "These values are gathered from the members' own records, and the series may have further members that aren't given here. A pair of members is compared in the methods that have both. The methods disagree on it if two put it in opposite orders, each by more than any stated margin, and it's otherwise too close to tell if one is within that margin. Signs are counted likewise. A percentage is null where the mean size is within the margin. Agreement between methods doesn't show that they're right.", "quantities": [{"quantity": "the relaxation volume, in Å³", "methods_and_checks": ["Plane-wave PAW DFT, from supercells' stresses, with each method on its own lattice. Against measurements, and as a share of their mean size, HSE06 missed the volumes of 12 dopants in Si, Ge, GaAs and diamond by 20% on average, the pressure shifts of 16 levels in Si, Ge, GaAs and InP by 19%, and the traceless dipoles of 6 defects in Si and diamond by 26%, with every clear sign right. Most of those levels' shifts are largely the band's own. No other host was checked, and so no oxide or nitride."], "members": [{"member": "As on a site of Ga", "HSE06": -12.8, "DD-r²SCAN": -11.7, "r²SCAN": -12.7}, {"member": "Si on a site of Ga", "HSE06": -16.1, "DD-r²SCAN": -15.4, "r²SCAN": -17.0}, {"member": "Sn on a site of Ga", "HSE06": -1.8, "DD-r²SCAN": -1.6, "r²SCAN": -3.3}], "agreement": {"margin": 0.7, "all methods": {"on_each_member's_sign": {"agree": 3, "disagree": 0}, "on_each_pair's_order": {"agree": 3, "disagree": 0}}, "DD-r²SCAN against HSE06": {"on_each_member's_sign": {"agree": 3, "disagree": 0}, "on_each_pair's_order": {"agree": 3, "disagree": 0}, "mean_difference": 0.667, "mean_absolute_difference_as_percent_of_the_mean_size": 6.5, "mean_absolute_difference_in_changes_between_members_as_percent_of_their_mean_size": 6.3}, "r²SCAN against HSE06": {"on_each_member's_sign": {"agree": 3, "disagree": 0}, "on_each_pair's_order": {"agree": 3, "disagree": 0}, "mean_difference": -0.767, "mean_absolute_difference_as_percent_of_the_mean_size": 8.1, "mean_absolute_difference_in_changes_between_members_as_percent_of_their_mean_size": 11.2}}}]}